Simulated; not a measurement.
{"formula": "CaAcAl3O7", "space_group": "Cmm2", "property": "Bader charges", "method": {"name": "r²SCAN, with Bader's analysis of the density", "program": "our DFT code", "known_error": "In our tests on over 100 crystals, our DFT code's and VASP's mean charges of an element differed by 0.01 e in the median, and by about 0.3 e at most, in perchlorates, where our DFT code's match a calculation with all the electrons."}, "notes": ["Sites are numbered by element in the order of the structure's list, and are given only where an element's atoms differ by 0.05 e or more.", "A Bader charge is not an oxidation state: in a salt it's usually smaller, and in an alloy it also counts how the atoms share the space.", "Our own script averages the atoms' charges, and gives any maximum of the density on a bond between two like atoms of a non-metal or metalloid to those atoms.", "The values leave out spin–orbit coupling.", "The remaining notes are on the crystal's structure and ground state.", "The gap in r²SCAN is typically 20 to 30% too narrow, by our tests."], "values": {"mean_charges_e": {"Ca": 1.64, "Al": 2.55, "Ac": 2.34, "O": -1.66}, "charges_of_unlike_sites_e": {"O1": -1.69, "O2": -1.67, "O3": -1.61, "O4": -1.61, "O5": -1.68, "O6": -1.69}, "mean_basin_volumes_Å3": {"Ca": 12.6, "Al": 3.5, "Ac": 21.5, "O": 16.7}}, "structure": {"cell": {"a": 10.909, "b": 11.333, "c": 5.221}, "sites": [["Ca", "4d", 0.1573, 0, 0], ["Al", "4c", 0.25, 0.25, 0.469], ["Al", "4d", 0.35, 0, 0.445], ["Al", "4e", 0, 0.1364, 0.5189], ["Ac", "4e", 0, 0.334, 0.9768], ["O", "2a", 0, 0, 0.6719], ["O", "2b", 0, 0.5, 0.3224], ["O", "4d", 0.3524, 0, 0.7773], ["O", "4e", 0, 0.1344, 0.1868], ["O", "8f", 0.124, 0.2127, 0.6601], ["O", "8f", 0.2122, 0.3757, 0.2843]], "relaxed_in": "r²SCAN", "starting_structure": "a guess, made by putting other elements into another crystal's structure, and relaxing or resizing it with learned potentials"}, "ground_state": {"method": "r²SCAN", "program": "our DFT code", "energy_above_hull_meV_per_atom": 1, "magnetic_order": "none"}, "run_times": {"this_property": ["Our DFT code, r²SCAN single point with Bader charges (24 atoms, 128 k-points): 24 s on 16 vCPUs (Intel Xeon)."]}}